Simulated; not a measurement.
{"series": "Adsorption of NF3 on Si(111)", "what_changes": "how the surface is ended", "about": "These values are gathered from the members' own records, and the series may have further members that aren't given here. A pair of members is compared in the methods that have both. The methods disagree on it if two put it in opposite orders, each by more than any stated margin, and it's otherwise too close to tell if one is within that margin. Signs are counted likewise. A percentage is null where the mean size is within the margin. Agreement between methods doesn't show that they're right.", "quantities": [{"quantity": "adsorption energy, in eV", "methods_and_checks": ["Plane-wave PAW DFT, with one adsorbate in a periodic slab's cell. A learned potential proposed the poses, r²SCAN+rVV10 relaxed the best, and the other functionals took its lowest structure, which they relaxed again on metals and left as it was elsewhere, so another form may be lower in them. Each value is for the lowest structure found in which the adsorbate stays whole, counted from the clean slab and the free adsorbate, and is negative for binding. A member that reacted in every start, or in effect in its lowest structure, is missing. Reactions weren't searched for and no barrier was calculated, so a member with no remark on a lower product may be only metastable too. Members can also differ in their cell, as each one's coverage shows, and unlike surfaces in their slab's thickness and in how fully they're ended."], "members": [{"member": "Si(111), with one CH₃ on each top Si atom", "note": "0.9 per nm²; no bond to the surface; its class is unchecked against measurements", "r²SCAN+rVV10": -0.15, "rev-vdW-DF2": -0.11, "RPBE-D3": -0.08, "HSE06-D3": -0.08, "ωB97M-V": -0.14}, {"member": "Si(111), with one Cl on each top Si atom", "note": "0.9 per nm²; no bond to the surface; its class is unchecked against measurements", "r²SCAN+rVV10": -0.15, "rev-vdW-DF2": -0.11, "RPBE-D3": -0.07, "HSE06-D3": -0.09, "ωB97M-V": -0.14}, {"member": "Si(111), with one H on each top Si atom", "note": "0.9 per nm²; no bond to the surface; the search also met a lower product of a reaction, at -2.42 eV in r²SCAN+rVV10; its class is unchecked against measurements", "r²SCAN+rVV10": -0.14, "rev-vdW-DF2": -0.12, "RPBE-D3": -0.07, "HSE06-D3": -0.1, "ωB97M-V": -0.15}], "agreement": {"margin": 0.05, "all methods": {"on_each_member's_sign": {"agree": 3, "disagree": 0}, "on_each_pair's_order": {"agree": 0, "disagree": 0, "too_close_to_tell": 3}}, "rev-vdW-DF2 against r²SCAN+rVV10": {"on_each_member's_sign": {"agree": 3, "disagree": 0}, "on_each_pair's_order": {"agree": 0, "disagree": 0, "too_close_to_tell": 3}, "mean_difference": 0.0333, "mean_absolute_difference_as_percent_of_the_mean_size": 22.7, "mean_absolute_difference_in_changes_between_members_as_percent_of_their_mean_size": null}, "RPBE-D3 against r²SCAN+rVV10": {"on_each_member's_sign": {"agree": 3, "disagree": 0}, "on_each_pair's_order": {"agree": 0, "disagree": 0, "too_close_to_tell": 3}, "mean_difference": 0.0733, "mean_absolute_difference_as_percent_of_the_mean_size": 50.0, "mean_absolute_difference_in_changes_between_members_as_percent_of_their_mean_size": null}, "HSE06-D3 against r²SCAN+rVV10": {"on_each_member's_sign": {"agree": 3, "disagree": 0}, "on_each_pair's_order": {"agree": 0, "disagree": 0, "too_close_to_tell": 3}, "mean_difference": 0.0567, "mean_absolute_difference_as_percent_of_the_mean_size": 38.6, "mean_absolute_difference_in_changes_between_members_as_percent_of_their_mean_size": null}, "ωB97M-V against r²SCAN+rVV10": {"on_each_member's_sign": {"agree": 3, "disagree": 0}, "on_each_pair's_order": {"agree": 0, "disagree": 0, "too_close_to_tell": 3}, "mean_difference": 0.00333, "mean_absolute_difference_as_percent_of_the_mean_size": 6.8, "mean_absolute_difference_in_changes_between_members_as_percent_of_their_mean_size": null}}}]}